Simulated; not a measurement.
{"material": "P-3m1 TiTe₂(0001) on Pbam Bi₂Al₄O₉(010)", "family": "metals on semiconductors and insulators", "design": {"substrate": "Bi2Al4O9", "film": "TiTe2", "fit": 1}, "method": "One abrupt interface between two stoichiometric slabs in vacuum, at 0 K, with the film strained to the substrate. Indices are on the axes of each space group's standard setting. Each crystal was relaxed beforehand in r²SCAN+rVV10 in VASP. The learned potential PET-MAD ranked its faces and endings, and with D3 chose the arrangement, and but for magnetic metals and some other magnets set the film's thinning and inner displacements and each slab's far face, which DFT holds as they are. r²SCAN+rVV10 in our DFT code (PAW, 480 eV, dipole correction) relaxed up to 6 Å on each side of the interface, and the same atoms of each slab alone, for up to three pairs of endings. The values are those of the pair with the highest work of separation less the cost of its two cuts, which is the potential's less what the bare slabs gain in DFT. Band edges are those of the unstrained bulk crystals in HSE06, plus any spin–orbit shift from r²SCAN in VASP, lined up by the atoms' potentials in each slab's middle, and followed to the interface along any field there.", "check_against_measurements": {"summary": "The barriers were compared with published measurements on 249 pairs, whatever face was measured and with a pair's two barriers related by its measured gap, and were 0.45 eV off for electrons and 0.53 for holes (root mean square), with the largest misses on wide gaps. Their differences between two substrates under one metal beat predicting none, though for electrons only narrowly without the gaps of over 5 eV, but those between two metals on one substrate didn't: they were 0.44 eV off against 0.38, though 70% of those measured at 0.2 eV or more had the right sign. The works were compared with those of 62 pairs, mostly from liquid drops on ceramics or glass and then raised by 28% (the median by which the solid metals' calculated surface energies exceed their liquids' measured surface tensions), and were 0.76 J/m² too high on average, most of all on nitrides, SiC and diamond, and their differences were worse than predicting none (1.04 against 0.54 J/m²). The dipole is unchecked. Where two metals' barriers were calculated to differ by 0.65 eV or more, the measured difference was typically a third of that, so a ranking of metals is the calculation's, and may not hold in real contacts. The 25 electron barriers that were calculated at 0.6 eV or less, with 1.5 eV or more for holes, were 0.5 eV too low on average. About a fifth of the library was added after this comparison: most of its magnets, ordered alloys and semimetals, every crystal of over 24 atoms, and those with Pr, Nd or a noble gas. Eleven electron barriers with those metals, seven of them Cr's, were then 0.77 eV off, or 0.43 without Cr on BN, which was 2.2 eV too low. Three more were stopped unfinished.", "properties": {"electron barrier": {"bar": "missed, with an error in a change of substrate of 0.63 eV, against a bar of 0.40 and 1.31 for predicting no change", "least_change_taken_as_resolved": "0.65 eV"}, "hole barrier": {"bar": "missed, with an error in a change of substrate of 0.80 eV, against a bar of 0.40 and 1.71 for predicting no change", "least_change_taken_as_resolved": "0.8 eV"}}, "failed": {"a barrier's change between two metals on one substrate": "an error of 0.44 eV, against a bar of 0.40 and 0.38 for predicting no change", "work of separation": "an error in a change of 1.04 J/m², against a bar of 0.45 and 0.54 for predicting no change"}}, "known_limit": "Against measurements of liquid metals on crystals with a gap, this method's works of separation did worse than predicting no change. They are those of ideal, clean faces, and can be many times the measured ones, above all on diamond, SiC and nitrides.", "warnings": ["Only those faces of Bi₂Al₄O₉ that have small cells were tried, so it may have one of lower energy.", "Nothing tests how far the two crystals would react in time, or whether this interface could be grown. Other faces, endings or oxygen contents can give very different values."], "substrate": {"formula": "Bi2Al4O9", "space_group": "Pbam", "lattice_lengths_A": [7.695, 8.102, 5.677], "face": "(010)", "cells_in_the_ending": 1, "outer_planes_before_relaxing": "Bi, O₂ at 0.3 Å, Al at 1.4 Å, O₂ at 2.1 Å", "on_the_relaxed_bare_face": "each element's outermost atom lies at a depth of 0.0 Å for Bi, 0.3 Å for O and 1.5 Å for Al", "hse06_gap_eV": 3.86, "r2scan_rvv10_gap_without_spin_orbit_coupling_eV": 3.17, "spin_orbit_coupling_included": true, "bare_ionisation_energy_eV": 6.43, "bare_electron_affinity_eV": 2.57}, "film": {"formula": "TiTe2", "space_group": "P-3m1", "lattice_lengths_A": [3.782, 3.782, 6.66], "face": "(0001)", "cells_in_the_ending": 1, "outer_planes_before_relaxing": "Te, Ti at 1.7 Å", "on_the_relaxed_bare_face": "each element's outermost atom lies at a depth of 0.0 Å for Te and 1.7 Å for Ti", "note": "The lattice lengths are the unstrained crystal's, and the bare levels the strained film's.", "bare_work_function_eV": 4.94}, "fit": "11 cells of TiTe₂(0001) on 3 of Bi₂Al₄O₉(010), with [14-50] along [101], in 131.1 Å² and 291 atoms; the film is strained by +0.7% and −4.5% in the plane and +2.4% along its normal", "values": {"electron_barrier_eV": 2.32, "hole_barrier_eV": 1.54, "work_of_separation_J_per_m2": 0.15, "shortest_distance_across_A": 3.57, "interface_dipole_eV": 0.05}, "standard_errors": {}, "definitions": {"electron_barrier_eV": "The substrate's conduction edge less the Fermi level.", "hole_barrier_eV": "The Fermi level less the substrate's valence edge.", "work_of_separation_J_per_m2": "The energy to part the interface into two relaxed slabs, with the film still strained.", "shortest_distance_across_A": "The shortest distance between an atom of the substrate and one of the film.", "interface_dipole_eV": "How far joining raises the film's levels against the substrate's, from where a common vacuum level puts them."}, "search": ["the learned potential PET-MAD, with D3's dispersion, relaxed 32 placings, and has a work of separation of 0.17 J/m² for this one", "Bi₂Al₄O₉ ends, before relaxing and in one cell of its face, in Bi, O₂ at 0.3 Å, Al at 1.4 Å, O₂ at 2.1 Å", "TiTe₂ ends, before relaxing and in one cell of its face, in Te, Ti at 1.7 Å"], "other_endings": [], "bonding": "shortest distance across 3.57 Å (Te–Bi, the film's atom first); contacts within 1.17 times their covalent radii and 0.7 Å of both atoms' shortest: none", "structure": {"cell_A": [[5.677, 7.695, 0.0], [-11.353, 7.695, 0.0], [0.0, 0.0, 48.0]], "symbols": "Bi O O Al O O Al Al O O O Al Bi O O O O Bi Al O O Al Al O O O Al Bi O O O O Bi Al O O Al Al O O O Al Bi O O O O Bi Al O O Al Al O O O Al Bi O O O O Bi Al O O Al Al O O O Al O O Bi Bi O O Al O O Al Al O O O Al Bi O O O O Bi Al O O Al Al O O O Al Bi O O O O Bi Al O O Al Al O O O Al Bi O O O O Bi Al O O Al Al O O O Al Bi O O O O Bi Al O O Al Al O O O Al O O Bi Bi O O Al O O Al Al O O O Al Bi O O O O Bi Al O O Al Al O O O Al Bi O O O O Bi Al O O Al Al O O O Al Bi O O O O Bi Al O O Al Al O O O Al Bi O O O O Bi Al O O Al Al O O O Al O O Bi Te Ti Te Te Ti Te Te Ti Te Te Ti Te Te Ti Te Te Ti Te Te Ti Te Te Ti Te Te Ti Te Te Ti Te Te Ti Te Te Ti Te Te Ti Te Te Ti Te Te Ti Te Te Ti Te Te Ti Te Te Ti Te Te Ti Te Te Ti Te Te Ti Te Te Ti Te", "substrate_atoms": 225, "positions_from_the_learned_potential_A": [[-5.78, 9.65, 6.57], [-4.01, 10.55, 6.81], [-1.24, 10.87, 7.74], [-2.86, 10.31, 8.1], [-2.79, 8.52, 8.39], [-5.61, 8.43, 8.32], [-1.41, 7.64, 9.26], [-4.19, 7.62, 9.25], [-3.33, 11.14, 9.57], [-5.65, 14.23, 9.71], [-8.49, 6.43, 9.63], [-2.91, 12.57, 10.47], [-5.55, 10.38, 10.46], [-4.23, 8.62, 10.81], [-1.41, 8.63, 10.8], [-1.45, 12.48, 11.5], [-4.29, 12.55, 11.59], [-5.74, 14.11, 11.86], [-2.81, 8.85, 11.88], [-2.85, 10.48, 12.51], [-5.68, 10.44, 12.64], [-4.2, 11.54, 13.2], [-1.48, 11.54, 13.2], [-2.84, 7.7, 13.2], [-5.68, 12.64, 13.75], [-2.84, 12.6, 13.9], [-8.51, 6.55, 14.51], [-5.68, 8.98, 14.54], [-4.26, 10.57, 14.87], [-1.42, 10.57, 14.87], [-7.1, 6.72, 15.58], [-4.26, 14.42, 15.58], [-5.68, 12.83, 15.91], [-2.84, 10.4, 15.94], [-2.84, 8.75, 16.54], [-5.68, 8.8, 16.69], [-1.48, 7.7, 17.25], [-4.2, 7.7, 17.25], [-2.84, 11.54, 17.25], [-5.68, 14.29, 17.8], [-8.51, 6.64, 17.95], [-2.84, 12.69, 18.56], [-5.68, 10.26, 18.59], [-4.26, 8.67, 18.92], [-1.42, 8.67, 18.92], [-7.1, 4.82, 19.63], [-4.26, 12.52, 19.63], [-5.68, 14.11, 19.96], [-2.84, 8.84, 19.99], [-2.84, 10.49, 20.59], [-5.68, 10.44, 20.75], [-4.2, 11.54, 21.3], [-1.48, 11.54, 21.3], [-2.84, 7.7, 21.3], [-5.7, 12.63, 21.89], [-2.84, 12.61, 21.99], [-8.55, 6.54, 22.61], [-5.61, 8.97, 22.65], [-4.23, 10.6, 23.0], [-1.4, 10.53, 22.91], [-7.13, 6.77, 23.69], [-9.95, 6.78, 23.69], [-5.79, 12.71, 24.07], [-2.77, 10.51, 24.03], [-2.87, 8.95, 24.87], [-5.71, 8.85, 24.79], [-1.5, 7.76, 25.25], [-4.27, 7.74, 25.23], [-2.38, 11.95, 24.94], [-5.76, 14.62, 26.14], [-8.57, 6.86, 26.12], [-2.84, 12.77, 26.42], [-1.67, 12.51, 27.69], [-4.46, 12.22, 26.8], [-5.61, 13.45, 27.95], [-0.1, 1.95, 6.57], [1.67, 2.85, 6.81], [-6.92, 10.87, 7.74], [-8.54, 10.31, 8.1], [-8.47, 8.52, 8.39], [0.07, 0.73, 8.32], [-7.09, 7.64, 9.26], [-9.86, 7.62, 9.25], [2.35, 3.44, 9.57], [0.03, 6.53, 9.71], [2.86, 6.43, 9.63], [2.77, 4.88, 10.47], [0.13, 2.69, 10.46], [-9.91, 8.62, 10.81], [-7.08, 8.63, 10.8], [-7.12, 12.48, 11.5], [1.39, 4.86, 11.59], [-0.06, 6.42, 11.86], [-8.49, 8.85, 11.88], [-8.52, 10.48, 12.51], [-0.0, 2.75, 12.64], [1.48, 3.85, 13.2], [-7.15, 11.54, 13.2], [-8.51, 7.7, 13.2], [0.0, 4.95, 13.75], [2.84, 4.91, 13.9], [2.84, 6.55, 14.51], [0.0, 1.28, 14.54], [1.42, 2.87, 14.87], [-7.1, 10.57, 14.87], [4.26, 6.72, 15.58], [1.42, 6.72, 15.58], [0.0, 5.13, 15.91], [-8.51, 10.4, 15.94], [-8.51, 8.75, 16.54], [0.0, 1.1, 16.69], [-7.15, 7.7, 17.25], [-9.88, 7.7, 17.25], [2.84, 3.85, 17.25], [0.0, 6.59, 17.8], [2.84, 6.64, 17.95], [2.84, 4.99, 18.56], [0.0, 2.56, 18.59], [-9.93, 8.67, 18.92], [-7.1, 8.67, 18.92], [-7.1, 12.52, 19.63], [1.42, 4.82, 19.63], [-0.0, 6.41, 19.96], [-8.51, 8.84, 19.99], [-8.51, 10.49, 20.59], [-0.0, 2.75, 20.75], [1.48, 3.85, 21.3], [-7.15, 11.54, 21.3], [-8.51, 7.7, 21.3], [-0.02, 4.94, 21.88], [2.84, 4.91, 21.98], [2.81, 6.54, 22.62], [0.06, 1.28, 22.66], [1.45, 2.91, 23.01], [-7.07, 10.51, 22.89], [4.23, 6.77, 23.69], [1.4, 6.75, 23.69], [-0.14, 5.0, 24.07], [-8.43, 10.5, 24.02], [-8.55, 8.96, 24.87], [-0.03, 1.17, 24.8], [-7.17, 7.76, 25.24], [-9.95, 7.75, 25.24], [-7.97, 11.94, 24.9], [-0.07, 6.92, 26.14], [2.78, 6.85, 26.11], [2.87, 5.06, 26.37], [-7.38, 12.5, 27.68], [1.24, 4.47, 26.61], [0.17, 5.69, 27.87], [-0.1, 9.65, 6.57], [-4.01, 2.85, 6.81], [-1.24, 3.17, 7.74], [-2.86, 2.62, 8.1], [2.89, 8.52, 8.39], [0.07, 8.43, 8.32], [4.26, 7.64, 9.26], [1.49, 7.62, 9.25], [-3.33, 3.44, 9.57], [-5.65, 6.53, 9.71], [-2.81, 6.43, 9.63], [-2.91, 4.88, 10.47], [0.13, 10.38, 10.46], [1.45, 8.62, 10.81], [4.27, 8.63, 10.8], [-1.45, 4.78, 11.5], [-4.29, 4.86, 11.59], [-5.74, 6.42, 11.86], [2.87, 8.85, 11.88], [-2.85, 2.78, 12.51], [-0.0, 10.44, 12.64], [-4.2, 3.85, 13.2], [-1.48, 3.85, 13.2], [2.84, 7.7, 13.2], [-5.68, 4.95, 13.75], [-2.84, 4.91, 13.9], [-2.84, 6.55, 14.51], [-0.0, 8.98, 14.54], [1.42, 10.57, 14.87], [-1.42, 2.87, 14.87], [-1.42, 6.72, 15.58], [-4.26, 6.72, 15.58], [-5.68, 5.13, 15.91], [-2.84, 2.7, 15.94], [2.84, 8.75, 16.54], [0.0, 8.8, 16.69], [4.2, 7.7, 17.25], [1.48, 7.7, 17.25], [-2.84, 3.85, 17.25], [-5.68, 6.59, 17.8], [-2.84, 6.64, 17.95], [-2.84, 4.99, 18.56], [-0.0, 10.26, 18.59], [1.42, 8.67, 18.92], [-1.42, 0.97, 18.92], [-1.42, 4.82, 19.63], [-4.26, 4.82, 19.63], [-5.68, 6.41, 19.96], [2.84, 8.84, 19.99], [-2.84, 2.79, 20.59], [-0.0, 10.44, 20.75], [-4.2, 3.85, 21.3], [-1.48, 3.85, 21.3], [2.84, 7.7, 21.3], [-5.7, 4.94, 21.89], [-2.84, 4.91, 21.98], [-2.87, 6.54, 22.62], [0.05, 8.97, 22.66], [-4.23, 2.91, 23.0], [-1.4, 2.84, 22.92], [-1.46, 6.77, 23.69], [-4.27, 6.75, 23.7], [-5.81, 5.01, 24.07], [-2.78, 2.81, 24.04], [2.8, 8.95, 24.87], [-0.03, 8.85, 24.79], [4.18, 7.76, 25.24], [1.41, 7.74, 25.23], [-2.38, 4.24, 24.96], [-5.76, 6.92, 26.12], [-2.89, 6.86, 26.12], [-2.82, 5.07, 26.45], [-1.64, 4.82, 27.7], [-4.43, 4.53, 26.87], [-5.61, 5.79, 27.95], [0.84, 2.19, 41.43], [-0.73, 0.78, 39.69], [-10.04, 7.76, 37.95], [0.75, 2.11, 34.72], [-0.82, 0.71, 32.96], [-10.13, 7.71, 31.22], [-7.93, 7.09, 41.43], [-3.82, 13.37, 39.69], [-1.78, 12.65, 37.95], [-8.04, 7.03, 34.71], [-3.91, 13.31, 32.97], [-1.88, 12.58, 31.23], [-5.35, 4.29, 41.43], [-1.24, 10.58, 39.69], [0.8, 9.86, 37.95], [-5.45, 4.23, 34.73], [-1.34, 10.51, 32.99], [0.71, 9.8, 31.25], [1.88, 5.69, 41.43], [0.3, 4.28, 39.69], [2.35, 3.56, 37.95], [1.78, 5.62, 34.72], [0.22, 4.19, 33.0], [2.24, 3.51, 31.21], [-6.9, 10.58, 41.43], [-8.47, 9.18, 39.69], [-6.43, 8.46, 37.95], [-7.0, 10.53, 34.71], [-8.56, 9.12, 32.96], [-6.52, 8.38, 31.23], [-4.32, 7.79, 41.43], [-5.89, 6.38, 39.69], [-3.85, 5.66, 37.95], [-4.45, 7.73, 34.75], [-5.99, 6.29, 32.99], [-3.92, 5.59, 31.29], [-1.74, 4.99, 41.43], [-3.31, 3.58, 39.69], [-1.27, 2.86, 37.95], [-1.83, 4.91, 34.75], [-3.39, 3.5, 33.01], [-1.37, 2.81, 31.23], [2.91, 9.19, 41.43], [1.34, 7.78, 39.69], [3.38, 7.06, 37.95], [2.83, 9.12, 34.74], [1.26, 7.72, 33.01], [3.27, 7.01, 31.22], [-5.86, 14.08, 41.43], [-7.44, 12.67, 39.69], [-5.4, 11.95, 37.95], [-5.96, 14.02, 34.7], [-7.54, 12.61, 32.96], [-5.49, 11.87, 31.24], [-3.28, 11.28, 41.43], [-4.86, 9.88, 39.69], [-2.81, 9.16, 37.95], [-3.39, 11.23, 34.72], [-4.95, 9.79, 32.98], [-2.91, 9.08, 31.25], [-0.7, 8.49, 41.43], [-2.28, 7.08, 39.69], [-0.23, 6.36, 37.95], [-0.79, 8.44, 34.75], [-2.39, 7.02, 33.06], [-0.37, 6.32, 31.34]], "relaxed_positions_A": [[-5.78, 9.65, 6.57], [-4.01, 10.55, 6.81], [-1.24, 10.87, 7.74], [-2.86, 10.31, 8.1], [-2.79, 8.52, 8.39], [-5.61, 8.43, 8.32], [-1.41, 7.64, 9.26], [-4.19, 7.62, 9.25], [-3.33, 11.14, 9.57], [-5.65, 14.23, 9.71], [-8.49, 6.43, 9.63], [-2.91, 12.57, 10.47], [-5.55, 10.38, 10.46], [-4.23, 8.62, 10.81], [-1.41, 8.63, 10.8], [-1.45, 12.48, 11.5], [-4.29, 12.55, 11.59], [-5.74, 14.11, 11.86], [-2.81, 8.85, 11.88], [-2.85, 10.48, 12.51], [-5.68, 10.44, 12.64], [-4.2, 11.54, 13.2], [-1.48, 11.54, 13.2], [-2.84, 7.7, 13.2], [-5.68, 12.64, 13.75], [-2.84, 12.6, 13.9], [-8.51, 6.55, 14.51], [-5.68, 8.98, 14.54], [-4.26, 10.57, 14.87], [-1.42, 10.57, 14.87], [-7.1, 6.72, 15.58], [-4.26, 14.42, 15.58], [-5.68, 12.83, 15.91], [-2.84, 10.4, 15.94], [-2.84, 8.75, 16.54], [-5.68, 8.8, 16.69], [-1.48, 7.7, 17.25], [-4.2, 7.7, 17.25], [-2.84, 11.54, 17.25], [-5.68, 14.29, 17.8], [-8.51, 6.64, 17.95], [-2.84, 12.69, 18.56], [-5.68, 10.26, 18.59], [-4.26, 8.67, 18.92], [-1.42, 8.67, 18.92], [-7.1, 4.82, 19.63], [-4.26, 12.52, 19.63], [-5.68, 14.11, 19.96], [-2.84, 8.84, 19.99], [-2.84, 10.49, 20.59], [-5.68, 10.44, 20.75], [-4.2, 11.54, 21.3], [-1.48, 11.54, 21.3], [-2.84, 7.7, 21.3], [-5.7, 12.64, 21.9], [-2.84, 12.61, 21.99], [-8.55, 6.54, 22.61], [-5.62, 8.97, 22.65], [-4.23, 10.6, 23.0], [-1.4, 10.53, 22.92], [-7.13, 6.77, 23.69], [-9.95, 6.78, 23.7], [-5.79, 12.72, 24.06], [-2.78, 10.51, 24.03], [-2.87, 8.95, 24.87], [-5.7, 8.86, 24.8], [-1.5, 7.76, 25.25], [-4.26, 7.74, 25.24], [-2.41, 11.95, 24.95], [-5.76, 14.6, 26.13], [-8.57, 6.86, 26.13], [-2.84, 12.77, 26.44], [-1.66, 12.51, 27.69], [-4.44, 12.22, 26.87], [-5.62, 13.48, 27.96], [-0.1, 1.95, 6.57], [1.67, 2.85, 6.81], [-6.92, 10.87, 7.74], [-8.54, 10.31, 8.1], [-8.47, 8.52, 8.39], [0.07, 0.73, 8.32], [-7.09, 7.64, 9.26], [-9.86, 7.62, 9.25], [2.35, 3.44, 9.57], [0.03, 6.53, 9.71], [2.86, 6.43, 9.63], [2.77, 4.88, 10.47], [0.13, 2.69, 10.46], [-9.91, 8.62, 10.81], [-7.08, 8.63, 10.8], [-7.12, 12.48, 11.5], [1.39, 4.86, 11.59], [-0.06, 6.42, 11.86], [-8.49, 8.85, 11.88], [-8.52, 10.48, 12.51], [0.0, 2.75, 12.64], [1.48, 3.85, 13.2], [-7.15, 11.54, 13.2], [-8.51, 7.7, 13.2], [0.0, 4.95, 13.75], [2.84, 4.91, 13.9], [2.84, 6.55, 14.51], [0.0, 1.28, 14.54], [1.42, 2.87, 14.87], [-7.1, 10.57, 14.87], [4.26, 6.72, 15.58], [1.42, 6.72, 15.58], [0.0, 5.13, 15.91], [-8.51, 10.4, 15.94], [-8.51, 8.75, 16.54], [0.0, 1.1, 16.69], [-7.15, 7.7, 17.25], [-9.88, 7.7, 17.25], [2.84, 3.85, 17.25], [0.0, 6.59, 17.8], [2.84, 6.64, 17.95], [2.84, 4.99, 18.56], [0.0, 2.56, 18.59], [-9.93, 8.67, 18.92], [-7.1, 8.67, 18.92], [-7.1, 12.52, 19.63], [1.42, 4.82, 19.63], [0.0, 6.41, 19.96], [-8.51, 8.84, 19.99], [-8.51, 10.49, 20.59], [0.0, 2.75, 20.75], [1.48, 3.85, 21.3], [-7.15, 11.54, 21.3], [-8.51, 7.7, 21.3], [-0.02, 4.94, 21.89], [2.84, 4.91, 21.99], [2.81, 6.54, 22.61], [0.06, 1.29, 22.66], [1.44, 2.91, 23.01], [-7.07, 10.51, 22.9], [4.23, 6.77, 23.69], [1.41, 6.75, 23.7], [-0.13, 5.02, 24.06], [-8.44, 10.51, 24.03], [-8.54, 8.96, 24.88], [-0.03, 1.17, 24.81], [-7.17, 7.77, 25.25], [-9.94, 7.75, 25.24], [-7.98, 11.94, 24.92], [-0.07, 6.91, 26.13], [2.79, 6.85, 26.12], [2.88, 5.06, 26.38], [-7.37, 12.51, 27.7], [1.25, 4.47, 26.68], [0.18, 5.72, 27.88], [-0.1, 9.65, 6.57], [-4.01, 2.85, 6.81], [-1.24, 3.17, 7.74], [-2.86, 2.62, 8.1], [2.89, 8.52, 8.39], [0.07, 8.43, 8.32], [4.26, 7.64, 9.26], [1.49, 7.62, 9.25], [-3.33, 3.44, 9.57], [-5.65, 6.53, 9.71], [-2.81, 6.43, 9.63], [-2.91, 4.88, 10.47], [0.13, 10.38, 10.46], [1.45, 8.62, 10.81], [4.27, 8.63, 10.8], [-1.45, 4.78, 11.5], [-4.29, 4.86, 11.59], [-5.74, 6.42, 11.86], [2.87, 8.85, 11.88], [-2.85, 2.78, 12.51], [0.0, 10.44, 12.64], [-4.2, 3.85, 13.2], [-1.48, 3.85, 13.2], [2.84, 7.7, 13.2], [-5.68, 4.95, 13.75], [-2.84, 4.91, 13.9], [-2.84, 6.55, 14.51], [0.0, 8.98, 14.54], [1.42, 10.57, 14.87], [-1.42, 2.87, 14.87], [-1.42, 6.72, 15.58], [-4.26, 6.72, 15.58], [-5.68, 5.13, 15.91], [-2.84, 2.7, 15.94], [2.84, 8.75, 16.54], [0.0, 8.8, 16.69], [4.2, 7.7, 17.25], [1.48, 7.7, 17.25], [-2.84, 3.85, 17.25], [-5.68, 6.59, 17.8], [-2.84, 6.64, 17.95], [-2.84, 4.99, 18.56], [0.0, 10.26, 18.59], [1.42, 8.67, 18.92], [-1.42, 0.97, 18.92], [-1.42, 4.82, 19.63], [-4.26, 4.82, 19.63], [-5.68, 6.41, 19.96], [2.84, 8.84, 19.99], [-2.84, 2.79, 20.59], [0.0, 10.44, 20.75], [-4.2, 3.85, 21.3], [-1.48, 3.85, 21.3], [2.84, 7.7, 21.3], [-5.7, 4.94, 21.9], [-2.84, 4.91, 21.99], [-2.87, 6.54, 22.61], [0.05, 8.98, 22.66], [-4.23, 2.91, 23.0], [-1.4, 2.84, 22.93], [-1.45, 6.77, 23.69], [-4.27, 6.75, 23.7], [-5.81, 5.03, 24.06], [-2.78, 2.82, 24.04], [2.81, 8.95, 24.87], [-0.03, 8.86, 24.8], [4.18, 7.76, 25.25], [1.41, 7.74, 25.23], [-2.4, 4.25, 24.97], [-5.75, 6.9, 26.12], [-2.89, 6.86, 26.13], [-2.82, 5.08, 26.46], [-1.62, 4.84, 27.71], [-4.41, 4.53, 26.92], [-5.61, 5.81, 27.95], [0.85, 2.22, 41.51], [-0.72, 0.81, 39.77], [-10.03, 7.78, 38.03], [0.75, 2.12, 34.72], [-0.82, 0.72, 32.97], [-10.13, 7.71, 31.24], [-7.92, 7.11, 41.51], [-3.82, 13.4, 39.77], [-1.78, 12.68, 38.03], [-8.04, 7.03, 34.71], [-3.92, 13.31, 32.97], [-1.88, 12.58, 31.25], [-5.34, 4.32, 41.51], [-1.24, 10.6, 39.77], [0.8, 9.88, 38.03], [-5.45, 4.23, 34.74], [-1.34, 10.51, 33.01], [0.7, 9.8, 31.26], [1.88, 5.72, 41.51], [0.31, 4.31, 39.77], [2.35, 3.59, 38.03], [1.79, 5.62, 34.73], [0.21, 4.2, 33.01], [2.23, 3.51, 31.22], [-6.89, 10.61, 41.51], [-8.46, 9.2, 39.77], [-6.42, 8.48, 38.03], [-7.0, 10.53, 34.71], [-8.56, 9.12, 32.98], [-6.52, 8.39, 31.24], [-4.31, 7.81, 41.51], [-5.88, 6.41, 39.77], [-3.84, 5.69, 38.03], [-4.45, 7.73, 34.75], [-6.0, 6.3, 33.0], [-3.92, 5.59, 31.3], [-1.73, 5.02, 41.51], [-3.3, 3.61, 39.77], [-1.26, 2.89, 38.03], [-1.83, 4.91, 34.75], [-3.4, 3.5, 33.02], [-1.37, 2.81, 31.24], [2.92, 9.21, 41.51], [1.34, 7.8, 39.77], [3.38, 7.09, 38.03], [2.83, 9.12, 34.74], [1.25, 7.72, 33.02], [3.26, 7.01, 31.23], [-5.86, 14.11, 41.51], [-7.43, 12.7, 39.77], [-5.39, 11.98, 38.03], [-5.96, 14.02, 34.7], [-7.54, 12.61, 32.97], [-5.49, 11.87, 31.25], [-3.28, 11.31, 41.51], [-4.85, 9.9, 39.77], [-2.81, 9.18, 38.03], [-3.39, 11.23, 34.72], [-4.95, 9.8, 33.0], [-2.91, 9.08, 31.26], [-0.7, 8.51, 41.51], [-2.27, 7.1, 39.77], [-0.23, 6.39, 38.03], [-0.79, 8.44, 34.76], [-2.4, 7.03, 33.07], [-0.38, 6.32, 31.36]], "largest_force_eV_per_A": 0.058}, "run_times": ["structure search with the learned potential PET-MAD and D3 (291 atoms): 988 s on 16 vCPUs (AMD EPYC).", "r²SCAN+rVV10 potentials and edges of a bulk crystal in our DFT code (30 atoms): 7 s on 16 vCPUs (AMD EPYC).", "HSE06 band edges of a bulk crystal in our DFT code (30 atoms): 16 s on 60 vCPUs (AMD EPYC).", "r²SCAN+rVV10 relaxation of a slab in our DFT code, 3 runs (66 to 291 atoms): 108 to 1,488 s each on 16 vCPUs (Intel Xeon).", "r²SCAN+rVV10 single point of a slab in our DFT code (291 atoms): 384 s on 60 vCPUs (Intel Xeon).", "r²SCAN+rVV10 single point of a slab in our DFT code, 2 runs (66 to 225 atoms): 85 to 304 s each on 16 vCPUs (Intel Xeon)."]}